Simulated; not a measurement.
{"formula": "Y4As3Te", "space_group": "P6_3/mmc", "property": "Bader charges", "method": {"name": "r²SCAN+rVV10, with Bader's analysis of the density", "program": "our DFT code", "known_error": "In our tests on over 100 crystals, our DFT code's and VASP's mean charges of an element differed by 0.01 e in the median, and by about 0.3 e at most, in perchlorates, where our DFT code's match a calculation with all the electrons."}, "notes": ["A Bader charge is not an oxidation state: in a salt it's usually smaller, and in an alloy it also counts how the atoms share the space.", "Our own script averages the atoms' charges, and gives any maximum of the density on a bond between two like atoms of a non-metal or metalloid to those atoms.", "Electrons between the atoms, as in an electride, count as an atom's unless the density has a maximum there.", "The values leave out spin–orbit coupling."], "caution": "The crystal's structure or ground state is in some doubt; see the notes after the results.", "structure": {"cell": {"a": 4.15, "c": 27.417}, "sites": [["Y", "4e", 0, 0, 0.1755], ["Y", "4f", "1/3", "2/3", 0.0586], ["As", "2a", 0, 0, 0], ["As", "4f", "1/3", "2/3", 0.6209], ["Te", "2c", "1/3", "2/3", 0.25]], "relaxed_in": "r²SCAN+rVV10", "starting_structure": "a guess, made by putting other elements into another crystal's structure, and relaxing or resizing it with learned potentials"}, "values": {"mean_charges_e": {"Y": 1.77, "As": -1.9, "Te": -1.39}, "mean_basin_volumes_Å3": {"Y": 15.9, "As": 33.6, "Te": 40.1}}, "ground_state": {"method": "r²SCAN+rVV10", "program": "our DFT code", "energy_above_hull_meV_per_atom": 0, "magnetic_order": "none"}, "notes_on_the_results": {"notes": ["The remaining notes are on the crystal's structure and ground state.", "Learned potentials relaxed some other structures of this formula and put them higher, and DFT didn't calculate them, so one may still be lower."]}, "run_times": {"this_property": ["Our DFT code, r²SCAN+rVV10 single point with Bader charges (16 atoms, 288 k-points): 21 s on 16 vCPUs (AMD EPYC)."]}}